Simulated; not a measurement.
{"formula": "Ba5Bi2O9(O2)", "space_group": "C2", "property": "surface energy and band edges", "of": {"face": "(1 1 0)", "terminations": ["2 O, with Bi at 0.71 Å beneath it as cut", "O, with O at 0.46 Å and 2 O at 0.58 Å beneath it as cut"]}, "method": {"name": "r²SCAN on a slab", "program": "dft"}, "notes": ["The slab's two sides differ, so its energy and stress are their means, and any pair of numbers is in the order of the terminations.", "The slab is bare and stoichiometric. A learned potential (PET-OMat) chose its cut.", "The values leave out spin–orbit coupling.", "The remaining notes are on the crystal's structure and ground state.", "The gap in r²SCAN is typically 20 to 30% too narrow, by our tests."], "caution": "Some of these results are doubtful; see the notes after them.", "structure": {"cell": {"a": 6.207, "b": 10.704, "c": 18.753, "beta": 93.01}, "sites": [["Ba", "2a", 0, 0, 0], ["Ba", "2b", 0, 0.3179, 0.5], ["Ba", "4c", 0.002, 0.6572, 0.617], ["Ba", "4c", 0.0019, 0.6565, 0.1172], ["Ba", "4c", 0.0081, 0.3168, 0.727], ["Ba", "4c", 0.0135, 0.9897, 0.2267], ["Bi", "4c", 0.0183, 0.3265, 0.9196], ["Bi", "4c", 0.0157, 0.9897, 0.4196], ["O", "2a", 0, 0.478, 0], ["O", "2b", 0, 0.8367, 0.5], ["O", "4c", 0.039, 0.1608, 0.3733], ["O", "4c", 0.0454, 0.1582, 0.8701], ["O", "4c", 0.0886, 0.7074, 0.2512], ["O", "4c", 0.1194, 0.6368, 0.7516], ["O", "4c", 0.1925, 0.4107, 0.1524], ["O", "4c", 0.206, 0.9146, 0.652], ["O", "4c", 0.2189, 0.4135, 0.6236], ["O", "4c", 0.2127, 0.9045, 0.1204], ["O", "4c", 0.2255, 0.0591, 0.5104], ["O", "4c", 0.2237, 0.2547, 0.0118]], "relaxed_in": "r²SCAN", "starting_structure": "a guess, made by putting other elements into another crystal's structure, and relaxing or resizing it with learned potentials", "slab": {"atoms": 108, "thickness_A": 16.1, "surface_cell": {"a": 6.19, "b": 18.75, "gamma": 91.5}}}, "values": {"mean_surface_energy_J_per_m2": null, "ionisation_energy_eV": null, "electron_affinity_eV": null}, "ground_state": {"method": "r²SCAN", "program": "dft", "energy_above_hull_meV_per_atom": 5, "magnetic_order": "none"}, "notes_on_the_results": {"notes": ["As cut, the slab has an electric field inside, from a polar cut or from charge that passes between its sides, and it wasn't relaxed. Another termination of this face needn't have one. Such a field tilts a slab's levels, and makes its energy depend on its thickness. So its figures are unreliable, and none is given as a value.", "The cut breaks 19.8 Ba–O (2.51 to 3.27 Å) and 1.7 Bi–O (2.04 Å) bonds per nm², besides 5.2 Ba–O (3.37 to 3.57 Å) contacts, for the two new faces together."], "on_the_method": {"known_error": "None applies, since it gives no value."}}, "run_times": {"this_property": ["The learned potential PET-OMat, first guess at the structure, which DFT may not use (36 atoms): 15 s on 4 vCPUs (AMD EPYC).", "The learned potential PET-OMat, screening and relaxations of candidate slabs, 5 runs: from 2.3 min (at most 128 atoms, 1 face) to 9.2 min (at most 128 atoms, 12 faces) on 16 vCPUs, summing to 24 min.", "r²SCAN single point, 27 runs: from 22 s (72 atoms, 4 k-points, cell with vacuum) to 18 min (144 atoms, 54 k-points, cell with vacuum) on 16 vCPUs, summing to 2.2 h.", "r²SCAN relaxation in a fixed cell, 5 runs (cell with vacuum): from 70 s (72 atoms, 6 k-points, 7 steps) to 10 min (144 atoms, 12 k-points, 9 steps) on 16 vCPUs (AMD EPYC), summing to 22 min.", "r²SCAN single point with band energies, 2 runs: 17 s (36 atoms, 30 k-points, bands at 1 k-point) and 6.6 min (144 atoms, 8 k-points, bands at 17 k-points, cell with vacuum) on 16 vCPUs (AMD EPYC).", "r²SCAN single point with band energies (36 atoms, 12 k-points, bands at 1 k-point): 29 s on 4 vCPUs (AMD EPYC).", "HSE06 single point (36 atoms, 30 k-points): 55 s on 32 vCPUs (AMD EPYC).", "HSE06 single point (72 atoms, 4 k-points, cell with vacuum): 2.3 min on 16 vCPUs (AMD EPYC).", "Together these used 51 vCPU-hours.", "These runs were for 7 cuts of its faces together."]}}